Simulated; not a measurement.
{"property": "ideal tensile strength", "host": "BN", "host_structure": "wurtzite", "load": "tension along [2 -1 -1 0]", "series": ["Ideal strengths of wurtzite BN", "The ideal strength of wurtzite crystals in tension along [2 -1 -1 0]"], "definition": "The crystal is stretched along [2 -1 -1 0], which is z, with its atoms and the other five stresses relaxed. The x axis is along [0 0 0 1]. The ideal strength is the first peak of the true stress against the engineering strain, along a path that keeps the cell's periodicity and the symmetry that the load leaves. It is an upper bound for a crystal with no defects, and real ones usually fail far below it.", "method": "r²SCAN, PBEsol and RPBE each relaxed the crystal and followed its own path, in VASP 6.6.1 (a patched build), in a cell of 4 atoms with 5,184 k-points and Gaussian smearing of 0.1 eV. All values are from plane waves to 600 eV and the PAW datasets B_GW and N_GW_new. Stresses were corrected for the basis's Pulay stress. An optimiser of ours relaxed whatever the load's symmetry leaves free, until what was left should change the stress by about 1% or 0.02 GPa, though a point, even the peak, can be some 6% high where the crystal is about to give way. The highest point was then nudged, within that symmetry, and relaxed again more tightly. A fall of under 2% or 0.03 GPa isn't counted as a peak. The peak is the highest calculated point, so its strain can be off by half a step, and its stress can be about 2% low. HSE06 is a single point at r²SCAN's peak, on 375 k-points. Its stress is the slope of its energy along that path, with r²SCAN's change to the finer mesh added, so it only estimates its own peak. The runs had no spin. r²SCAN's path was tested near its highest stress, and further back if it was unstable there. The test took the phonons by finite displacements (Phonopy), at the 8 wavevectors of a supercell of 32 atoms with 108 k-points, and long waves in every direction from the elastic constants under that stress. It misses instabilities at other wavevectors, and any that has healed by that strain. Wavevectors are in the conventional cell's reciprocal vectors. Gaps are those on the k-mesh. There is no spin–orbit coupling, zero-point motion or temperature.", "known_errors": "On the cases calculated so far, the main method missed its check against published measurements, most of them taken from abstracts or at second hand: the limit in tension should be at least the strength of the best whiskers, nanowires and sheets, and was 2.4 times that at the median of 31 axes. But it was over 10% below in 5, mostly fcc metals along [1 1 0], whose measurements are themselves doubtful. Over all, the order was right in 84% of the pairs whose measurements differ by over 30%. In a sample of cases, a finer k-mesh with less smearing moved most peaks by under 1%, but several metals' by up to 7%. Where a curve pauses, the mesh can also decide whether that pause counts as the first peak, and so change the value severalfold. Single points in a second code, our DFT code, on the same structures gave most peak stresses within 2%, and all over 1 GPa within 6%. Where PBEsol's peak was estimated in the same way as HSE06's, as a test, it missed that functional's own by 1% at the median, but by over 10% in a few cases.", "peak_stress_GPa": {"r2SCAN": 93.0, "PBEsol": 96.0, "RPBE": 86.3, "HSE06": 100.7}, "agreement": "The methods span 14.4 GPa, or 15% of their mean size.", "strain_at_the_peak_percent": {"r2SCAN": 22.5, "PBEsol": 25.0, "RPBE": 22.5}, "how_the_path_ends": {"r2SCAN, PBEsol and RPBE": "The stress passes through a smooth peak."}, "earlier_instability": "In r²SCAN the path becomes unstable at very roughly 15.3% strain and 85.0 GPa, which is 91% of its highest stress, by a long elastic wave that runs along about (0, -1, 0) in x, y and z and moves the atoms along (0, 0, -1). The tests place it only between 84.4 and 89.4 GPa. Beyond that the crystal would leave this path. It may fail there, or turn into a less symmetric form that carries more, which wasn't followed.", "peak_stress_over_modulus_under_this_load_r2SCAN": 0.098, "unstrained_crystal": {"space_group": "P6_3mc (186)", "conventional_cell_to_which_the_indices_refer": {"r2SCAN": {"a_ang": 2.544, "c_ang": 4.209, "gamma": 120.0}, "PBEsol": {"a_ang": 2.542, "c_ang": 4.204, "gamma": 120.0}, "RPBE": {"a_ang": 2.568, "c_ang": 4.245, "gamma": 120.0}}, "modulus_under_this_load_from_the_elastic_constants_r2SCAN_GPa": 953, "the_same_from_a_parabola_through_the_path's_first_three_points_r2SCAN_GPa": 951, "structure_r2SCAN": {"cell_ang": [[0.0, 0.0, 2.544], [0.0, -2.203, -1.272], [4.209, 0.0, 0.0]], "atoms_ang": ["B 0.005 -1.469 0.000", "B 2.109 -0.734 1.272", "N 1.582 -1.469 0.000", "N 3.686 -0.734 1.272"]}}, "path_r2SCAN": {"columns": ["strain_percent", "stress_GPa", "energy_meV_per_atom", "volume_change_percent", "strain_along_x_percent", "strain_along_y_percent", "the_B–N_bond_that_stretches_most_ang", "gap_eV"], "rows": ["0.0 | -0.01 | 0.0 | 0.0 | 0.0 | 0.0 | 1.561 | 5.72", "1.0 | 9.21 | 1.7 | 0.8 | 0.0 | -0.1 | 1.57 | 5.71", "2.5 | 21.9 | 10.3 | 2.0 | -0.1 | -0.3 | 1.584 | 5.71", "5.0 | 40.3 | 38.9 | 4.1 | -0.2 | -0.6 | 1.609 | 5.7", "7.5 | 55.5 | 82.7 | 6.1 | -0.4 | -1.0 | 1.635 | 5.14", "10.0 | 67.7 | 138.7 | 8.1 | -0.5 | -1.3 | 1.663 | 4.61", "12.5 | 77.3 | 204.3 | 10.1 | -0.6 | -1.5 | 1.691 | 4.15", "15.0 | 84.4 | 277.2 | 12.1 | -0.7 | -1.8 | 1.72 | 3.77", "17.5 | 89.4 | 355.1 | 14.1 | -0.8 | -2.1 | 1.75 | 3.46", "20.0 | 92.2 | 436.2 | 16.2 | -0.9 | -2.3 | 1.782 | 3.14", "22.5 | 93.0 | 518.8 | 18.3 | -0.9 | -2.5 | 1.816 | 2.85", "25.0 | 92.5 | 601.2 | 20.4 | -1.0 | -2.7 | 1.849 | 2.61", "27.5 | 90.1 | 682.1 | 22.6 | -1.0 | -2.9 | 1.884 | 2.45"]}, "tests_of_stability_r2SCAN": {"columns": ["strain_percent", "lowest_phonon", "stiffness_of_the_softest_long_wave_GPa"], "rows": ["10.0 | 9.92 THz at q = (0, 0, 0.5) | 260.5", "15.0 | 8.60 THz at q = (0, 0, 0.5) | 70.2", "17.5 | 5.86 THz at q = (0, 0.5, 0) | -563.4"]}, "path_PBEsol_strain_percent_and_stress_GPa": "0.0 -0.01; 1.0 8.96; 2.5 21.4; 5.0 39.6; 7.5 54.9; 10.0 67.3; 12.5 77.4; 15.0 85.0; 17.5 90.6; 20.0 94.1; 22.5 95.9; 25.0 96.0; 27.5 94.7; 30.0 91.9", "path_RPBE_strain_percent_and_stress_GPa": "0.0 -0.01; 1.0 8.48; 2.5 20.2; 5.0 37.3; 7.5 51.4; 10.0 62.8; 12.5 71.7; 15.0 78.4; 17.5 83.0; 20.0 85.6; 22.5 86.3; 25.0 85.6; 27.5 83.2", "at_the_highest_stress_r2SCAN": {"space_group": "Cmc2_1 (36)", "stresses_xx_yy_zz_yz_xz_xy_GPa_tension_positive": [0.01, 0.04, 93.0, 0.0, 0.0, 0.0], "bonds_in_the_cell_with_their_lengths_unstrained_and_here_ang": ["4 B–N: 1.56 to 1.82", "2 B–N: 1.56 to 1.51", "2 B–N: 1.58 to 1.52"], "structure": {"cell_ang": [[0.0, 0.0, 3.116], [0.0, -2.148, -1.558], [4.17, 0.0, 0.0]], "atoms_ang": ["B 0.025 -1.486 0.000", "B 2.110 -0.663 1.558", "N 1.547 -1.406 0.000", "N 3.632 -0.742 1.558"]}}, "gaps_there_on_HSE06's_mesh_eV": {"HSE06": 3.87, "r2SCAN": 3.12}, "run_times": ["r²SCAN relaxation of the crystal, in VASP (4 atoms): 133 s on 16 vCPUs (AMD EPYC).", "r²SCAN relaxations along the path, in VASP (4 atoms): 507 s on 16 vCPUs (AMD EPYC).", "HSE06 single point at the peak, in VASP (4 atoms): 339 s on 32 vCPUs (Intel Xeon).", "r²SCAN single point at the peak, in VASP (4 atoms): 16 s on 16 vCPUs (AMD EPYC).", "r²SCAN phonons and stiffness of the unstrained crystal, in VASP (32 atoms): 1,025 s on 32 vCPUs (Intel Xeon).", "r²SCAN phonons and stiffness of the strained crystal, in VASP, 3 runs (32 atoms): 858 to 926 s each on 32 vCPUs (AMD EPYC, Intel Xeon).", "PBEsol relaxation of the crystal, in VASP (4 atoms): 25 s on 16 vCPUs (AMD EPYC).", "PBEsol relaxations along the path, in VASP (4 atoms): 372 s on 16 vCPUs (Intel Xeon).", "RPBE relaxation of the crystal, in VASP (4 atoms): 20 s on 16 vCPUs (AMD EPYC).", "RPBE relaxations along the path, in VASP (4 atoms): 220 s on 16 vCPUs (AMD EPYC)."]}